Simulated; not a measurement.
{"material": "P-42₁c Pd₄Se(100) on R-3 CaPdF₆(01-12)", "family": "metals on semiconductors and insulators", "design": {"substrate": "CaPdF6", "film": "Pd4Se", "fit": 1}, "method": "One abrupt interface between two stoichiometric slabs in vacuum, at 0 K, with the film strained to the substrate. Indices are on the axes of each space group's standard setting. Each crystal was relaxed beforehand in r²SCAN+rVV10 in VASP. The learned potential PET-MAD ranked its faces and endings, and with D3 chose the arrangement, and but for magnetic metals and some other magnets set the film's thinning and inner displacements and each slab's far face, which DFT holds as they are. r²SCAN+rVV10 in our DFT code (PAW, 480 eV, dipole correction) relaxed up to 6 Å on each side of the interface, and the same atoms of each slab alone, for up to three pairs of endings. The values are those of the pair with the highest work of separation less the cost of its two cuts, which is the potential's less what the bare slabs gain in DFT. Band edges are those of the unstrained bulk crystals in HSE06, plus any spin–orbit shift from r²SCAN in VASP, lined up by the atoms' potentials in each slab's middle, and followed to the interface along any field there.", "check_against_measurements": {"summary": "The barriers were compared with published measurements on 249 pairs, whatever face was measured and with a pair's two barriers related by its measured gap, and were 0.45 eV off for electrons and 0.53 for holes (root mean square), with the largest misses on wide gaps. Their differences between two substrates under one metal beat predicting none, though for electrons only narrowly without the gaps of over 5 eV, but those between two metals on one substrate didn't: they were 0.44 eV off against 0.38, though 70% of those measured at 0.2 eV or more had the right sign. The works were compared with those of 62 pairs, mostly from liquid drops on ceramics or glass and then raised by 28% (the median by which the solid metals' calculated surface energies exceed their liquids' measured surface tensions), and were 0.76 J/m² too high on average, most of all on nitrides, SiC and diamond, and their differences were worse than predicting none (1.04 against 0.54 J/m²). The dipole is unchecked. Where two metals' barriers were calculated to differ by 0.65 eV or more, the measured difference was typically a third of that, so a ranking of metals is the calculation's, and may not hold in real contacts. The 25 electron barriers that were calculated at 0.6 eV or less, with 1.5 eV or more for holes, were 0.5 eV too low on average. About a fifth of the library was added after this comparison: most of its magnets, ordered alloys and semimetals, every crystal of over 24 atoms, and those with Pr, Nd or a noble gas. Eleven electron barriers with those metals, seven of them Cr's, were then 0.77 eV off, or 0.43 without Cr on BN, which was 2.2 eV too low. Three more were stopped unfinished.", "properties": {"electron barrier": {"bar": "missed, with an error in a change of substrate of 0.63 eV, against a bar of 0.40 and 1.31 for predicting no change", "least_change_taken_as_resolved": "0.65 eV"}, "hole barrier": {"bar": "missed, with an error in a change of substrate of 0.80 eV, against a bar of 0.40 and 1.71 for predicting no change", "least_change_taken_as_resolved": "0.8 eV"}}, "failed": {"a barrier's change between two metals on one substrate": "an error of 0.44 eV, against a bar of 0.40 and 0.38 for predicting no change", "work of separation": "an error in a change of 1.04 J/m², against a bar of 0.45 and 0.54 for predicting no change"}}, "known_limit": "Against measurements of liquid metals on crystals with a gap, this method's works of separation did worse than predicting no change. They are those of ideal, clean faces, and can be many times the measured ones, above all on diamond, SiC and nitrides. Our DFT code often warns that a k-mesh, which is shifted off Γ, lacks the crystal's symmetry. For 107 bulk crystals with that warning, the HSE06 gaps were within 0.1 eV of VASP's. Its effect on the slabs is untested.", "warnings": ["Nothing tests how far the two crystals would react in time, or whether this interface could be grown. Other faces, endings or oxygen contents can give very different values."], "caution": "Some of these results are doubtful; see the notes after them.", "substrate": {"formula": "CaPdF6", "space_group": "R-3", "lattice_lengths_A": [5.058, 5.058, 14.7], "face": "(01-12)", "cells_in_the_ending": 1, "outer_planes_before_relaxing": "F, F₂ at 1.0 Å, CaPd at 1.7 Å, F₂ at 2.3 Å", "on_the_relaxed_bare_face": "each element's outermost atom lies at a depth of 0.0 Å for F, 1.6 Å for Pd and 1.7 Å for Ca", "hse06_gap_eV": 4.43, "r2scan_rvv10_gap_without_spin_orbit_coupling_eV": 2.65, "spin_orbit_coupling_included": true, "bare_ionisation_energy_eV": 10.47, "bare_electron_affinity_eV": 6.03}, "film": {"formula": "Pd4Se", "space_group": "P-42_1c", "lattice_lengths_A": [5.255, 5.255, 5.677], "face": "(100)", "cells_in_the_ending": 1, "outer_planes_before_relaxing": "Pd, Pd₂ at 0.6 Å, Pd at 1.3 Å, Se at 2.0 Å", "on_the_relaxed_bare_face": "each element's outermost atom lies at a depth of 0.0 Å for Pd and 1.7 Å for Se", "note": "The lattice lengths are the unstrained crystal's, and the bare levels the strained film's.", "bare_work_function_eV": 4.86}, "fit": "1 cell of Pd₄Se(100) on 1 of CaPdF₆(01-12), with [010] along [2-1-10], in 28.9 Å² and 65 atoms; the film is strained by +0.5% and −3.8% in the plane and +2.1% along its normal", "values": {"electron_barrier_eV": 1.6, "hole_barrier_eV": 2.84, "work_of_separation_J_per_m2": 1.53, "shortest_distance_across_A": 2.13, "interface_dipole_eV": -2.77}, "standard_errors": {}, "definitions": {"electron_barrier_eV": "The substrate's conduction edge less the Fermi level.", "hole_barrier_eV": "The Fermi level less the substrate's valence edge.", "work_of_separation_J_per_m2": "The energy to part the interface into two relaxed slabs, with the film still strained.", "shortest_distance_across_A": "The shortest distance between an atom of the substrate and one of the film.", "interface_dipole_eV": "How far joining raises the film's levels against the substrate's, from where a common vacuum level puts them."}, "search": ["the learned potential PET-MAD, with D3's dispersion, relaxed 64 placings of 2 pairs of endings, and has a work of separation of 1.56 J/m² for this one", "CaPdF₆ ends, before relaxing and in one cell of its face, in F, F₂ at 1.0 Å, CaPd at 1.7 Å, F₂ at 2.3 Å", "Pd₄Se ends, before relaxing and in one cell of its face, in Pd, Pd₂ at 0.6 Å, Pd at 1.3 Å, Se at 2.0 Å"], "other_endings": ["in the same DFT with Pd₄Se ending in Se, Pd at 0.7 Å, Pd₂ at 1.3 Å, Pd at 2.0 Å, which ranks 0.83 J/m² behind: electron barrier 0.74 eV, hole barrier 3.69 eV, dipole −1.63 eV and work of separation 0.69 J/m², with a bare work function of 5.15 eV for Pd₄Se and Pd–F nearest across (its joined cell's furthest atom, of F, moved 1.02 Å)"], "bonding": "shortest distance across 2.13 Å (Pd–F, the film's atom first); contacts within 1.17 times their covalent radii and 0.7 Å of both atoms' shortest: Pd–F 6.9 per nm² at 2.13–2.23 Å, Pd–Pd 3.5 per nm² at 2.86 Å", "structure": {"cell_A": [[5.058, 0.0, 0.0], [0.0, 5.704, 0.0], [0.0, 0.0, 44.8]], "symbols": "F F F Ca Pd F F F F F F Ca Pd F F F F F F Ca Pd F F F F F F Ca Pd F F F F F F Ca Pd F F F Se Pd Pd Pd Pd Se Pd Pd Pd Pd Se Pd Pd Pd Pd Se Pd Pd Pd Pd Se Pd Pd Pd Pd", "substrate_atoms": 40, "positions_from_the_learned_potential_A": [[3.43, 5.68, 6.59], [1.04, 0.58, 7.6], [1.86, 3.66, 7.58], [0.09, 2.44, 8.35], [2.58, 5.33, 8.22], [3.28, 1.29, 8.86], [4.11, 4.36, 8.83], [1.73, 4.96, 9.93], [0.89, 2.14, 10.38], [3.53, 2.76, 11.37], [4.37, 0.16, 11.42], [2.53, 4.68, 12.04], [0.0, 1.83, 12.04], [0.69, 3.51, 12.66], [1.54, 0.91, 12.7], [4.2, 1.52, 13.73], [3.38, 4.38, 14.12], [0.99, 4.99, 15.15], [1.84, 2.39, 15.19], [0.0, 1.22, 15.81], [2.53, 4.07, 15.81], [3.22, 0.04, 16.42], [4.07, 3.15, 16.47], [1.67, 3.76, 17.49], [0.86, 0.92, 17.88], [3.51, 1.53, 18.91], [4.37, 4.64, 18.96], [2.54, 3.42, 19.47], [5.04, 0.6, 19.59], [0.71, 2.28, 20.31], [1.43, 5.24, 20.32], [4.21, 0.22, 21.29], [3.3, 3.14, 21.46], [1.27, 2.19, 23.44], [1.9, 5.14, 22.95], [0.08, 3.94, 22.26], [2.88, 1.02, 23.47], [3.88, 2.65, 24.04], [4.39, 5.5, 23.93], [1.64, 5.67, 25.42], [4.26, 2.97, 38.21], [2.98, 1.07, 37.34], [2.39, 3.86, 36.94], [4.89, 4.87, 36.76], [0.41, 2.06, 36.31], [1.69, 0.09, 35.53], [3.12, 2.09, 34.78], [3.58, 4.96, 34.23], [1.07, 3.84, 34.08], [0.56, 1.02, 33.55], [4.25, 2.98, 32.83], [2.89, 1.02, 32.13], [2.36, 3.86, 31.58], [4.89, 4.95, 31.39], [0.37, 2.06, 30.9], [1.74, 0.14, 30.16], [3.12, 2.13, 29.44], [3.57, 5.02, 28.85], [1.0, 3.84, 28.84], [0.62, 1.02, 28.18], [4.3, 2.93, 27.4], [2.91, 1.19, 26.66], [2.37, 3.9, 26.43], [4.79, 4.94, 26.14], [0.45, 2.23, 25.51]], "relaxed_positions_A": [[3.43, 5.68, 6.59], [1.04, 0.58, 7.6], [1.86, 3.66, 7.58], [0.09, 2.44, 8.35], [2.58, 5.33, 8.22], [3.28, 1.29, 8.86], [4.11, 4.36, 8.83], [1.73, 4.96, 9.93], [0.89, 2.14, 10.38], [3.53, 2.76, 11.37], [4.37, 0.16, 11.42], [2.53, 4.68, 12.04], [0.0, 1.83, 12.04], [0.69, 3.51, 12.66], [1.54, 0.91, 12.7], [4.2, 1.52, 13.73], [3.38, 4.38, 14.12], [0.99, 4.99, 15.15], [1.84, 2.39, 15.19], [0.0, 1.22, 15.81], [2.53, 4.07, 15.81], [3.22, 0.04, 16.42], [4.07, 3.15, 16.47], [1.67, 3.76, 17.49], [0.86, 0.92, 17.88], [3.51, 1.53, 18.91], [4.37, 4.64, 18.96], [2.56, 3.44, 19.59], [5.04, 0.61, 19.57], [0.71, 2.28, 20.2], [1.44, 5.31, 20.29], [4.15, 0.4, 21.23], [3.4, 3.38, 21.6], [0.98, 2.78, 23.4], [1.72, 5.88, 22.87], [-0.19, 4.56, 22.7], [2.6, 1.71, 23.65], [3.56, 3.32, 24.36], [4.17, 6.27, 24.12], [1.53, 5.16, 25.29], [4.29, 2.57, 38.29], [3.01, 0.66, 37.42], [2.42, 3.46, 37.02], [4.92, 4.47, 36.83], [0.44, 1.66, 36.39], [1.72, -0.31, 35.61], [3.15, 1.68, 34.86], [3.61, 4.56, 34.31], [1.1, 3.44, 34.16], [0.59, 0.62, 33.63], [4.28, 2.57, 32.91], [2.92, 0.62, 32.21], [2.39, 3.46, 31.66], [4.92, 4.54, 31.47], [0.4, 1.68, 30.96], [1.75, -0.27, 30.24], [3.13, 1.77, 29.53], [3.6, 4.63, 28.96], [1.03, 3.44, 28.85], [0.67, 0.65, 28.26], [4.24, 2.42, 27.48], [2.89, 0.67, 26.68], [2.41, 3.51, 26.49], [4.89, 4.51, 26.41], [0.53, 1.81, 25.62]], "largest_force_eV_per_A": 0.018}, "notes_on_the_results": {"warnings": ["The joined cell has rearranged, moving an atom of F in CaPdF₆ by 3.1 Å, and another search could end elsewhere.", "The crystals have begun to react or mix, and the values include that. These atoms have lost at least half of their shortest bonds to their own crystal, and are bonded to the other: 1 F of CaPdF₆ (from Pd to Pd)."]}, "run_times": ["structure search with the learned potential PET-MAD and D3 (65 atoms): 227 s on 16 vCPUs (AMD EPYC).", "r²SCAN+rVV10 potentials and edges of a bulk crystal in our DFT code (8 atoms): 11 s on 16 vCPUs (Intel Xeon).", "HSE06 band edges of a bulk crystal in our DFT code (8 atoms): 24 s on 16 vCPUs (AMD EPYC).", "r²SCAN+rVV10 relaxation of a slab in our DFT code, 5 runs (25 to 65 atoms): 61 to 1,031 s each on 16 vCPUs (AMD EPYC, Intel Xeon).", "r²SCAN+rVV10 single point of a slab in our DFT code, 5 runs (25 to 65 atoms): 26 to 184 s each on 16 vCPUs (AMD EPYC)."]}